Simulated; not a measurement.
{"series": "Competing phases: a (hkl) superlattice of rock-salt MgO and ZnO, with 1 and 1 planes of cations in turn, stress-free", "what_changes": "the layers' plane", "about": "These values are gathered from the members' own records, and the series may have further members that aren't given here. A pair of members is compared in the methods that have both. The methods disagree on it if two put it in opposite orders, each by more than any stated margin, and it's otherwise too close to tell if one is within that margin. Signs are counted likewise. A percentage is null where the mean size is within the margin. Agreement between methods doesn't show that they're right.", "quantities": [{"quantity": "its energy over the compounds into which it could split, in meV per formula unit", "methods_and_checks": ["DFT in VASP at 0 K, in small ordered cells, from structures that the learned potential PET-MAD proposed. Each functional has its own relaxations, but for HSE06, which is on the r²SCAN+rVV10 structures. For such cells it has no check against measurements."], "members": [{"member": "(001)", "r²SCAN+rVV10": 68.8, "PBEsol": 95.8, "LDA": 91.3, "HSE06": 125.2}, {"member": "(110)", "r²SCAN+rVV10": 68.8, "PBEsol": 95.8, "LDA": 91.3, "HSE06": 125.4}, {"member": "(111)", "r²SCAN+rVV10": 73.5, "PBEsol": 105.5, "LDA": 101.4, "HSE06": 128.9}], "agreement": {"margin": 1.5, "all methods": {"on_each_member's_sign": {"agree": 3, "disagree": 0}, "on_each_pair's_order": {"agree": 2, "disagree": 0, "too_close_to_tell": 1}}, "PBEsol against r²SCAN+rVV10": {"on_each_member's_sign": {"agree": 3, "disagree": 0}, "on_each_pair's_order": {"agree": 2, "disagree": 0, "too_close_to_tell": 1}, "mean_difference": 28.7, "mean_absolute_difference_as_percent_of_the_mean_size": 40.7, "mean_absolute_difference_in_changes_between_members_as_percent_of_their_mean_size": 106.4}, "LDA against r²SCAN+rVV10": {"on_each_member's_sign": {"agree": 3, "disagree": 0}, "on_each_pair's_order": {"agree": 2, "disagree": 0, "too_close_to_tell": 1}, "mean_difference": 24.3, "mean_absolute_difference_as_percent_of_the_mean_size": 34.5, "mean_absolute_difference_in_changes_between_members_as_percent_of_their_mean_size": 114.9}, "HSE06 against r²SCAN+rVV10": {"on_each_member's_sign": {"agree": 3, "disagree": 0}, "on_each_pair's_order": {"agree": 2, "disagree": 0, "too_close_to_tell": 1}, "mean_difference": 56.1, "mean_absolute_difference_as_percent_of_the_mean_size": 79.8, "mean_absolute_difference_in_changes_between_members_as_percent_of_their_mean_size": 25.5}}}]}